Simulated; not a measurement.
{"material": "P-3m1 CaCd₂P₂(0001) on P-3m1 SnSe₂(0001)", "family": "junctions of semiconductors and insulators", "design": {"substrate": "SnSe2", "film": "CaCd2P2", "fit": 1}, "method": "One abrupt interface between two stoichiometric slabs in vacuum, at 0 K, with the film strained to the substrate. Indices are on the axes of each space group's standard setting. Each crystal was relaxed beforehand in r²SCAN+rVV10 in VASP. The learned potential PET-MAD ranked its faces and endings, and with D3 chose the arrangement, and but for magnetic metals and some other magnets set the film's thinning and inner displacements and each slab's far face, which DFT holds as they are. r²SCAN+rVV10 in our DFT code (PAW, 480 eV, dipole correction) relaxed up to 6 Å on each side of the interface, and the same atoms of each slab alone, for up to three pairs of endings. The values are those of the pair with the highest work of separation less the cost of its two cuts, which is the potential's less what the bare slabs gain in DFT. Band edges are those of the unstrained bulk crystals in HSE06, plus any spin–orbit shift from r²SCAN in VASP, lined up by the atoms' potentials in each slab's middle, and followed to the interface along any field there.", "check_against_measurements": {"summary": "The valence offsets were compared with published measurements on 103 pairs, whatever face was measured, and the conduction offsets on 40, many of them derived from measured gaps. They were 0.91 and 0.93 eV off (root mean square). Half of the valence offsets were within 0.38 eV, but 19 missed by over 1 eV, and the worst by 3.9 eV. Sorted afterwards, those with a face that is said to be made neutral by a partly filled plane, or with a warning of a field, did no better than predicting no change, and those with a gap of over 6 eV were about 1.2 eV off. The work and the dipole are unchecked. About a fifth of the library was added after this comparison: most of its magnets, ordered alloys and semimetals, every crystal of over 24 atoms, and those with Pr, Nd or a noble gas.", "properties": {"valence offset": {"bar": "missed, with a mean error in a change of 0.92 eV, against a bar of 0.35 and 1.76 for predicting no change", "least_change_taken_as_resolved": "0.95 eV"}, "conduction offset": {"bar": "missed, with a mean error in a change of 0.70 eV, against a bar of 0.35 and 1.42 for predicting no change", "least_change_taken_as_resolved": "0.95 eV"}}}, "warnings": ["Nothing tests how far the two crystals would react in time, or whether this interface could be grown. Other faces, endings or oxygen contents can give very different values."], "caution": "Some of these results are doubtful; see the notes after them.", "substrate": {"formula": "SnSe2", "space_group": "P-3m1", "lattice_lengths_A": [3.835, 3.835, 6.22], "face": "(0001)", "cells_in_the_ending": 1, "outer_planes_before_relaxing": "Se, Sn at 1.6 Å", "on_the_relaxed_bare_face": "each element's outermost atom lies at a depth of 0.0 Å for Se and 1.6 Å for Sn", "hse06_gap_eV": 1.27, "r2scan_rvv10_gap_without_spin_orbit_coupling_eV": 0.89, "spin_orbit_coupling_included": true, "bare_ionisation_energy_eV": 6.45, "bare_electron_affinity_eV": 5.18}, "film": {"formula": "CaCd2P2", "space_group": "P-3m1", "lattice_lengths_A": [4.277, 4.277, 7.011], "face": "(0001)", "cells_in_the_ending": 1, "outer_planes_before_relaxing": "Cd, P at 0.9 Å, Ca at 2.5 Å", "on_the_relaxed_bare_face": "each element's outermost atom lies at a depth of 0.0 Å for Cd, 0.5 Å for P and 2.2 Å for Ca", "note": "The lattice lengths are the unstrained crystal's, and the bare levels the strained film's.", "hse06_gap_eV": 1.62, "r2scan_rvv10_gap_without_spin_orbit_coupling_eV": 1.33, "spin_orbit_coupling_included": true, "bare_ionisation_energy_eV": 4.73, "bare_electron_affinity_eV": 3.11}, "fit": "3 cells of CaCd₂P₂(0001) on 4 of SnSe₂(0001), with [01-10] along [11-20], in 50.9 Å² and 108 atoms; the film is strained by +3.5% and +3.5% in the plane and −2.3% along its normal", "values": {"valence_offset_eV": 0.87, "conduction_offset_eV": 1.22, "work_of_separation_J_per_m2": 0.44, "shortest_distance_across_A": 2.94, "interface_dipole_eV": -0.86, "alignment": "staggered (type II), with the lower conduction edge in SnSe₂ and the higher valence edge in CaCd₂P₂"}, "standard_errors": {"valence_offset_eV": 0.2, "conduction_offset_eV": 0.2, "interface_dipole_eV": 0.2}, "definitions": {"valence_offset_eV": "The film's valence edge less the substrate's.", "conduction_offset_eV": "The film's conduction edge less the substrate's.", "work_of_separation_J_per_m2": "The energy to part the interface into two relaxed slabs, with the film still strained.", "shortest_distance_across_A": "The shortest distance between an atom of the substrate and one of the film.", "interface_dipole_eV": "How far joining raises the film's levels against the substrate's, from where a common vacuum level puts them.", "standard_errors": "Rough allowances for tied endings, a field in a slab, charge in r²SCAN's bands or a semimetal's gap on the k-mesh. They aren't statistical, and leave out the method's own error."}, "search": ["the learned potential PET-MAD, with D3's dispersion, relaxed 32 placings, and has a work of separation of 0.57 J/m² for this one", "SnSe₂ ends, before relaxing and in one cell of its face, in Se, Sn at 1.6 Å", "CaCd₂P₂ ends, before relaxing and in one cell of its face, in Cd, P at 0.9 Å, Ca at 2.5 Å"], "other_endings": [], "bonding": "shortest distance across 2.94 Å (Cd–Se, the film's atom first); contacts within 1.17 times their covalent radii and 0.7 Å of both atoms' shortest: Cd–Se 5.9 per nm² at 2.94–2.95 Å", "structure": {"cell_A": [[7.669, 0.0, 0.0], [-3.834, 6.642, 0.0], [0.0, 0.0, 64.0]], "symbols": "Se Sn Se Se Sn Se Se Sn Se Se Sn Se Se Sn Se Se Sn Se Se Sn Se Se Sn Se Se Sn Se Se Sn Se Se Sn Se Se Sn Se Se Sn Se Se Sn Se Se Sn Se Se Sn Se Cd P Ca P Cd Cd P Ca P Cd Cd P Ca P Cd Cd P Ca P Cd Cd P Ca P Cd Cd P Ca P Cd Cd P Ca P Cd Cd P Ca P Cd Cd P Ca P Cd Cd P Ca P Cd Cd P Ca P Cd Cd P Ca P Cd", "substrate_atoms": 48, "positions_from_the_learned_potential_A": [[1.92, 1.11, 7.26], [0.01, 0.0, 8.83], [0.0, 2.22, 10.4], [1.92, 1.11, 13.44], [0.0, 0.0, 15.01], [0.0, 2.21, 16.59], [1.92, 1.11, 19.66], [0.0, 0.0, 21.23], [0.0, 2.21, 22.81], [1.92, 1.1, 25.82], [3.84, 6.58, 27.34], [0.06, 2.27, 28.97], [0.01, 4.43, 7.26], [-1.91, 3.32, 8.83], [-1.91, 5.54, 10.4], [0.0, 4.43, 13.44], [-1.92, 3.32, 15.01], [-1.92, 5.53, 16.59], [0.0, 4.43, 19.66], [-1.92, 3.32, 21.23], [-1.92, 5.53, 22.81], [-0.04, 4.46, 25.81], [-1.91, 3.31, 27.39], [-1.99, 5.54, 28.97], [5.76, 1.11, 7.26], [3.84, 0.0, 8.83], [3.84, 2.22, 10.4], [5.75, 1.11, 13.44], [3.83, -0.0, 15.01], [3.83, 2.21, 16.59], [5.75, 1.11, 19.66], [3.83, -0.0, 21.23], [3.83, 2.21, 22.81], [5.81, 1.11, 25.81], [3.88, 0.02, 27.34], [3.87, 2.13, 28.97], [3.84, 4.43, 7.26], [1.93, 3.32, 8.83], [1.92, 5.54, 10.4], [3.83, 4.43, 13.44], [1.92, 3.32, 15.01], [1.92, 5.53, 16.59], [3.83, 4.43, 19.66], [1.92, 3.32, 21.23], [1.92, 5.53, 22.81], [3.83, 4.36, 25.81], [1.88, 3.34, 27.34], [1.92, 5.53, 28.97], [-0.62, 1.09, 56.74], [-3.17, 5.52, 56.27], [1.95, 1.1, 54.51], [-0.61, 1.1, 52.89], [-3.17, 5.52, 52.09], [-0.61, 1.1, 50.17], [-3.17, 5.52, 49.35], [1.95, 1.1, 47.71], [-0.61, 1.09, 46.06], [-3.17, 5.52, 45.24], [-0.61, 1.1, 43.32], [-3.17, 5.52, 42.5], [1.95, 1.1, 40.85], [-0.61, 1.09, 39.21], [-3.17, 5.52, 38.39], [-0.61, 1.1, 36.46], [-3.16, 5.52, 35.71], [1.94, 1.1, 33.99], [7.04, 1.08, 32.42], [-3.16, 5.53, 31.67], [3.22, 3.31, 56.74], [4.5, 1.09, 56.27], [-1.89, 3.31, 54.51], [3.22, 3.31, 52.89], [4.5, 1.1, 52.09], [3.22, 3.31, 50.17], [4.5, 1.1, 49.35], [-1.89, 3.31, 47.71], [3.22, 3.31, 46.06], [4.5, 1.1, 45.24], [3.22, 3.31, 43.32], [4.5, 1.1, 42.5], [-1.89, 3.31, 40.85], [3.22, 3.31, 39.21], [4.5, 1.1, 38.39], [3.22, 3.31, 36.46], [4.5, 1.1, 35.71], [-1.89, 3.31, 33.99], [3.21, 3.33, 32.42], [4.49, 1.1, 31.67], [-0.62, 5.52, 56.74], [0.66, 3.31, 56.27], [1.95, 5.53, 54.51], [-0.61, 5.52, 52.89], [0.67, 3.31, 52.09], [-0.61, 5.52, 50.17], [0.67, 3.31, 49.35], [1.95, 5.52, 47.71], [-0.61, 5.52, 46.06], [0.67, 3.31, 45.24], [-0.61, 5.52, 43.32], [0.67, 3.31, 42.5], [1.95, 5.52, 40.85], [-0.61, 5.52, 39.21], [0.67, 3.31, 38.39], [-0.61, 5.52, 36.46], [0.67, 3.31, 35.71], [1.94, 5.52, 34.0], [-0.59, 5.52, 32.41], [0.66, 3.3, 31.67]], "relaxed_positions_A": [[1.92, 1.11, 7.26], [0.01, 0.0, 8.83], [0.0, 2.22, 10.4], [1.92, 1.11, 13.44], [0.0, 0.0, 15.01], [0.0, 2.21, 16.59], [1.92, 1.11, 19.66], [0.0, 0.0, 21.23], [0.0, 2.21, 22.81], [1.92, 1.1, 25.84], [3.84, 6.6, 27.38], [0.05, 2.27, 29.0], [0.01, 4.43, 7.26], [-1.91, 3.32, 8.83], [-1.91, 5.54, 10.4], [0.0, 4.43, 13.44], [-1.92, 3.32, 15.01], [-1.92, 5.53, 16.59], [0.0, 4.43, 19.66], [-1.92, 3.32, 21.23], [-1.92, 5.53, 22.81], [-0.03, 4.46, 25.82], [-1.91, 3.31, 27.4], [-1.98, 5.53, 29.0], [5.76, 1.11, 7.26], [3.84, 0.0, 8.83], [3.84, 2.22, 10.4], [5.75, 1.11, 13.44], [3.83, 0.0, 15.01], [3.83, 2.21, 16.59], [5.75, 1.11, 19.66], [3.83, 0.0, 21.23], [3.83, 2.21, 22.81], [5.8, 1.11, 25.82], [3.87, 0.01, 27.38], [3.87, 2.14, 29.0], [3.84, 4.43, 7.26], [1.93, 3.32, 8.83], [1.92, 5.54, 10.4], [3.83, 4.43, 13.44], [1.92, 3.32, 15.01], [1.92, 5.53, 16.59], [3.83, 4.43, 19.66], [1.92, 3.32, 21.23], [1.92, 5.53, 22.81], [3.82, 4.38, 25.82], [1.89, 3.33, 27.38], [1.92, 5.53, 29.0], [-0.62, 1.09, 56.75], [-3.17, 5.52, 56.28], [1.94, 1.1, 54.52], [-0.61, 1.1, 52.9], [-3.17, 5.52, 52.11], [-0.61, 1.1, 50.18], [-3.17, 5.52, 49.36], [1.94, 1.1, 47.72], [-0.61, 1.1, 46.07], [-3.17, 5.52, 45.25], [-0.61, 1.1, 43.33], [-3.17, 5.52, 42.51], [1.94, 1.1, 40.87], [-0.61, 1.1, 39.22], [-3.17, 5.52, 38.4], [-0.61, 1.1, 36.48], [-3.17, 5.52, 35.7], [1.94, 1.1, 34.0], [7.04, 1.08, 32.41], [-3.18, 5.52, 31.68], [3.21, 3.31, 56.75], [4.49, 1.09, 56.28], [-1.89, 3.31, 54.52], [3.22, 3.31, 52.9], [4.5, 1.1, 52.11], [3.22, 3.31, 50.18], [4.5, 1.1, 49.36], [-1.89, 3.31, 47.72], [3.22, 3.31, 46.07], [4.5, 1.1, 45.25], [3.22, 3.31, 43.33], [4.5, 1.1, 42.51], [-1.89, 3.31, 40.87], [3.22, 3.31, 39.22], [4.5, 1.1, 38.4], [3.22, 3.31, 36.48], [4.5, 1.1, 35.7], [-1.89, 3.31, 34.01], [3.21, 3.33, 32.41], [4.51, 1.1, 31.68], [-0.62, 5.52, 56.75], [0.66, 3.31, 56.28], [1.94, 5.53, 54.52], [-0.61, 5.52, 52.9], [0.67, 3.31, 52.11], [-0.61, 5.52, 50.18], [0.67, 3.31, 49.36], [1.94, 5.52, 47.72], [-0.61, 5.52, 46.07], [0.67, 3.31, 45.25], [-0.61, 5.52, 43.33], [0.67, 3.31, 42.51], [1.94, 5.52, 40.87], [-0.61, 5.52, 39.22], [0.67, 3.31, 38.4], [-0.61, 5.52, 36.48], [0.66, 3.31, 35.7], [1.94, 5.53, 34.03], [-0.59, 5.53, 32.41], [0.66, 3.32, 31.68]], "largest_force_eV_per_A": 0.028}, "notes_on_the_results": {"warnings": ["In r²SCAN's narrower gaps the two crystals' bands overlap, so charge that passes between them may make the offsets too small."]}, "run_times": ["structure search with the learned potential PET-MAD and D3 (108 atoms): 167 s on 16 vCPUs (AMD EPYC).", "r²SCAN+rVV10 potentials and edges of a bulk crystal in our DFT code, 2 runs (3 to 5 atoms): 5 to 6 s each on 16 vCPUs (AMD EPYC, Intel Xeon).", "HSE06 band edges of a bulk crystal in our DFT code, 2 runs (3 to 5 atoms): 6 to 10 s each on 16 vCPUs (AMD EPYC).", "r²SCAN+rVV10 relaxation of a slab in our DFT code, 3 runs (48 to 108 atoms): 84 to 595 s each on 16 vCPUs (Intel Xeon).", "r²SCAN+rVV10 single point of a slab in our DFT code, 3 runs (48 to 108 atoms): 27 to 505 s each on 16 vCPUs (AMD EPYC, Intel Xeon)."]}